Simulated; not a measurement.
{"material": "I4/mmm WSi₂(001) on I4/mmm Na₄OI₂(001)", "family": "metals on semiconductors and insulators", "design": {"substrate": "Na4OI2", "film": "WSi2", "fit": 1}, "method": "One abrupt interface between two stoichiometric slabs in vacuum, at 0 K, with the film strained to the substrate. Indices are on the axes of each space group's standard setting. Each crystal was relaxed beforehand in r²SCAN+rVV10 in VASP. The learned potential PET-MAD ranked its faces and endings, and with D3 chose the arrangement, and but for magnetic metals and some other magnets set the film's thinning and inner displacements and each slab's far face, which DFT holds as they are. r²SCAN+rVV10 in our DFT code (PAW, 480 eV, dipole correction) relaxed up to 6 Å on each side of the interface, and the same atoms of each slab alone, for up to three pairs of endings. The values are those of the pair with the highest work of separation less the cost of its two cuts, which is the potential's less what the bare slabs gain in DFT. Band edges are those of the unstrained bulk crystals in HSE06, plus any spin–orbit shift from r²SCAN in VASP, lined up by the atoms' potentials in each slab's middle, and followed to the interface along any field there.", "check_against_measurements": {"summary": "The barriers were compared with published measurements on 249 pairs, whatever face was measured and with a pair's two barriers related by its measured gap, and were 0.45 eV off for electrons and 0.53 for holes (root mean square), with the largest misses on wide gaps. Their differences between two substrates under one metal beat predicting none, though for electrons only narrowly without the gaps of over 5 eV, but those between two metals on one substrate didn't: they were 0.44 eV off against 0.38, though 70% of those measured at 0.2 eV or more had the right sign. The works were compared with those of 62 pairs, mostly from liquid drops on ceramics or glass and then raised by 28% (the median by which the solid metals' calculated surface energies exceed their liquids' measured surface tensions), and were 0.76 J/m² too high on average, most of all on nitrides, SiC and diamond, and their differences were worse than predicting none (1.04 against 0.54 J/m²). The dipole is unchecked. Where two metals' barriers were calculated to differ by 0.65 eV or more, the measured difference was typically a third of that, so a ranking of metals is the calculation's, and may not hold in real contacts. The 25 electron barriers that were calculated at 0.6 eV or less, with 1.5 eV or more for holes, were 0.5 eV too low on average. About a fifth of the library was added after this comparison: most of its magnets, ordered alloys and semimetals, every crystal of over 24 atoms, and those with Pr, Nd or a noble gas. Eleven electron barriers with those metals, seven of them Cr's, were then 0.77 eV off, or 0.43 without Cr on BN, which was 2.2 eV too low. Three more were stopped unfinished.", "properties": {"electron barrier": {"bar": "missed, with an error in a change of substrate of 0.63 eV, against a bar of 0.40 and 1.31 for predicting no change", "least_change_taken_as_resolved": "0.65 eV"}, "hole barrier": {"bar": "missed, with an error in a change of substrate of 0.80 eV, against a bar of 0.40 and 1.71 for predicting no change", "least_change_taken_as_resolved": "0.8 eV"}}, "failed": {"a barrier's change between two metals on one substrate": "an error of 0.44 eV, against a bar of 0.40 and 0.38 for predicting no change", "work of separation": "an error in a change of 1.04 J/m², against a bar of 0.45 and 0.54 for predicting no change"}}, "known_limit": "Against measurements of liquid metals on crystals with a gap, this method's works of separation did worse than predicting no change. They are those of ideal, clean faces, and can be many times the measured ones, above all on diamond, SiC and nitrides. Our DFT code often warns that a k-mesh, which is shifted off Γ, lacks the crystal's symmetry. For 107 bulk crystals with that warning, the HSE06 gaps were within 0.1 eV of VASP's. Its effect on the slabs is untested.", "warnings": ["Nothing tests how far the two crystals would react in time, or whether this interface could be grown. Other faces, endings or oxygen contents can give very different values."], "substrate": {"formula": "Na4OI2", "space_group": "I4/mmm", "lattice_lengths_A": [4.601, 4.601, 15.753], "face": "(001)", "cells_in_the_ending": 1, "outer_planes_before_relaxing": "NaI, Na₂O at 2.4 Å", "on_the_relaxed_bare_face": "each element's outermost atom lies at a depth of 0.0 Å for I, 0.2 Å for Na and 2.4 Å for O", "hse06_gap_eV": 3.72, "r2scan_rvv10_gap_without_spin_orbit_coupling_eV": 3.06, "spin_orbit_coupling_included": true, "bare_ionisation_energy_eV": 5.36, "bare_electron_affinity_eV": 1.63}, "film": {"formula": "WSi2", "space_group": "I4/mmm", "lattice_lengths_A": [3.204, 3.204, 7.795], "face": "(001)", "cells_in_the_ending": 1, "outer_planes_before_relaxing": "Si, W at 1.3 Å, Si at 2.6 Å", "on_the_relaxed_bare_face": "each element's outermost atom lies at a depth of 0.0 Å for Si and 1.2 Å for W", "note": "The lattice lengths are the unstrained crystal's, and the bare levels the strained film's.", "bare_work_function_eV": 4.61}, "fit": "2 cells of WSi₂(001) on 1 of Na₄OI₂(001), with [1-10] along [010], in 21.2 Å² and 39 atoms; the film is strained by +1.6% and +1.6% in the plane and −0.4% along its normal", "values": {"electron_barrier_eV": 1.89, "hole_barrier_eV": 1.83, "work_of_separation_J_per_m2": 0.47, "shortest_distance_across_A": 3.01, "interface_dipole_eV": 1.09}, "standard_errors": {}, "definitions": {"electron_barrier_eV": "The substrate's conduction edge less the Fermi level.", "hole_barrier_eV": "The Fermi level less the substrate's valence edge.", "work_of_separation_J_per_m2": "The energy to part the interface into two relaxed slabs, with the film still strained.", "shortest_distance_across_A": "The shortest distance between an atom of the substrate and one of the film.", "interface_dipole_eV": "How far joining raises the film's levels against the substrate's, from where a common vacuum level puts them."}, "search": ["the learned potential PET-MAD, with D3's dispersion, relaxed 32 placings, and has a work of separation of 0.47 J/m² for this one", "Na₄OI₂ ends, before relaxing and in one cell of its face, in NaI, Na₂O at 2.4 Å", "WSi₂ ends, before relaxing and in one cell of its face, in Si, W at 1.3 Å, Si at 2.6 Å"], "other_endings": [], "bonding": "shortest distance across 3.01 Å (Si–Na, the film's atom first); contacts within 1.17 times their covalent radii and 0.7 Å of both atoms' shortest: Si–Na 4.7 per nm² at 3.01 Å", "structure": {"cell_A": [[4.601, 0.0, 0.0], [0.0, 4.601, 0.0], [0.0, 0.0, 48.0]], "symbols": "I Na Na Na O Na I I Na Na Na O Na I I Na Na Na O Na I Si W Si Si W Si Si W Si Si W Si Si W Si Si W Si", "substrate_atoms": 21, "positions_from_the_learned_potential_A": [[2.3, 2.3, 7.18], [0.0, 4.6, 7.38], [2.31, 0.0, 9.61], [4.6, 2.3, 9.61], [0.0, 0.0, 9.62], [0.0, 0.0, 11.86], [2.3, 2.3, 12.01], [0.0, 0.0, 15.08], [2.3, 2.3, 15.23], [0.0, 2.3, 17.48], [2.3, 0.0, 17.48], [2.3, 2.3, 17.48], [2.3, 2.3, 19.74], [0.0, 0.0, 19.89], [2.3, 2.3, 22.95], [0.0, 0.0, 23.1], [2.31, 4.6, 25.34], [0.0, 2.3, 25.35], [0.01, 4.6, 25.35], [0.0, 4.59, 27.6], [2.31, 2.3, 27.75], [0.01, 4.6, 40.82], [0.01, 2.3, 39.58], [0.01, 4.6, 38.32], [0.01, 2.3, 37.03], [0.01, 4.6, 35.75], [0.01, 2.3, 34.47], [0.01, 4.6, 33.15], [0.01, 2.3, 31.92], [0.02, 4.6, 30.61], [2.31, 2.3, 40.82], [2.31, 4.6, 39.58], [2.31, 2.3, 38.32], [2.31, 4.6, 37.03], [2.31, 2.3, 35.75], [2.31, 4.6, 34.47], [2.31, 2.3, 33.21], [2.31, 4.6, 31.92], [2.31, 2.3, 30.77]], "relaxed_positions_A": [[2.3, 2.3, 7.18], [0.0, 4.6, 7.38], [2.31, 0.0, 9.61], [4.6, 2.3, 9.61], [0.0, 0.0, 9.62], [0.0, 0.0, 11.86], [2.3, 2.3, 12.01], [0.0, 0.0, 15.08], [2.3, 2.3, 15.23], [0.0, 2.3, 17.48], [2.3, 0.0, 17.48], [2.3, 2.3, 17.48], [2.3, 2.3, 19.74], [0.0, 0.0, 19.89], [2.3, 2.3, 22.95], [0.0, 0.0, 23.1], [2.3, 4.6, 25.35], [0.0, 2.3, 25.35], [0.0, 4.6, 25.35], [0.0, 4.6, 27.6], [2.3, 2.3, 27.76], [0.02, 4.6, 40.89], [0.01, 2.3, 39.65], [0.01, 4.6, 38.39], [0.01, 2.3, 37.1], [0.01, 4.6, 35.82], [0.01, 2.3, 34.53], [0.01, 4.6, 33.19], [0.01, 2.3, 31.98], [0.01, 4.6, 30.61], [2.32, 2.3, 40.89], [2.31, 4.6, 39.65], [2.32, 2.3, 38.39], [2.31, 4.6, 37.1], [2.31, 2.3, 35.82], [2.31, 4.6, 34.53], [2.31, 2.3, 33.26], [2.31, 4.6, 31.98], [2.31, 2.3, 30.82]], "largest_force_eV_per_A": 0.036}, "run_times": ["structure search with the learned potential PET-MAD and D3 (39 atoms): 82 s on 16 vCPUs (AMD EPYC).", "r²SCAN+rVV10 potentials and edges of a bulk crystal in our DFT code (7 atoms): 6 s on 16 vCPUs (Intel Xeon).", "HSE06 band edges of a bulk crystal in our DFT code (7 atoms): 10 s on 16 vCPUs (AMD EPYC).", "r²SCAN+rVV10 relaxation of a slab in our DFT code, 3 runs (18 to 39 atoms): 14 to 93 s each on 16 vCPUs (AMD EPYC, Intel Xeon).", "r²SCAN+rVV10 single point of a slab in our DFT code, 3 runs (18 to 39 atoms): 10 to 104 s each on 16 vCPUs (AMD EPYC, Intel Xeon)."]}